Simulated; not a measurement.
{"formula": "LuOsO4", "space_group": "P-1", "property": "altermagnetism and spin splitting", "method": {"name": "r²SCAN", "program": "dft", "known_error": "Its classing of a given order agreed with a second analysis for all 137 antiferromagnets in our tests, so it is as sure as the calculated order and structure."}, "notes": ["The values leave out spin–orbit coupling.", "The remaining notes are on the crystal's structure and ground state.", "With spin–orbit coupling a gap in r²SCAN is usually too narrow, so it needn't be nearer the real one than the gap without.", "The magnetic orders were compared without spin–orbit coupling, which is strong on Os, and can change which is lowest.", "r²SCAN can choose the wrong magnetic order, or give one to a crystal that really has none."], "caution": "The crystal's structure or ground state is in some doubt; see the notes after the results.", "structure": {"cell": {"a": 5.252, "b": 7.31, "c": 7.479, "alpha": 81.03, "beta": 86.83, "gamma": 89.25}, "sites": [["Lu", "2i", 0.2006, 0.3922, 0.332], ["Lu", "2i", 0.2618, 0.8857, 0.3747], ["Os", "2i", 0.2415, 0.2989, 0.8344], ["Os", "2i", 0.284, 0.8035, 0.8349], ["O", "2i", 0.0162, 0.8856, 0.6698], ["O", "2i", 0.0479, 0.3251, 0.6096], ["O", "2i", 0.0805, 0.8043, 0.0537], ["O", "2i", 0.1435, 0.5579, 0.8278], ["O", "2i", 0.3924, 0.0562, 0.8227], ["O", "2i", 0.3967, 0.3009, 0.0647], ["O", "2i", 0.4528, 0.6224, 0.3022], ["O", "2i", 0.4963, 0.1796, 0.3951]], "relaxed_in": "r²SCAN", "starting_structure": "a guess, made by putting other elements into another crystal's structure, and relaxing or resizing it with learned potentials"}, "values": {"is_altermagnet": false, "largest_spin_moment_within_a_sphere_μB": 1.11}, "ground_state": {"method": "r²SCAN", "program": "dft", "energy_above_hull_meV_per_atom": 0, "magnetic_order": "antiferromagnetic"}, "notes_on_the_results": {"notes": ["In the calculated order, spins are opposed in all of the Os1–Os2 pairs at 3.60 Å and in all at 3.63 Å. An element's sites are numbered as they come in the structure. The real crystal's pattern can be another.", "It isn't an altermagnet, since a translation takes one spin's atoms to the other's, which makes the two spins' bands the same at every k-point. None of the orders that were searched is one.", "The remaining notes are on the crystal's structure and ground state.", "The ground state's band edges weren't searched for again with spin–orbit coupling, so its gap with that may be too wide.", "Without a U, the gap in r²SCAN of a compound with moments on an open d shell can be several times too narrow."]}}